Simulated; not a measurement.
{"film": "amorphous Ga₂O₃", "defect": "an oxygen vacancy", "series": "Oxygen vacancies in amorphous Ga₂O₃, from site to site", "method": "Plane-wave PAW DFT in our DFT code, at the one k-point (¼, ¼, ¼) and at the film's own fixed lattice. r²SCAN found the structures, with the middle of a smooth cutoff at 330 eV in the searches and then at 540 eV. HSE06, DD-PBE0 and HISS are single points at those structures, at 510 eV. DD-PBE0 has 1/ε∞ = 0.307 of exact exchange, by the film's calculated ε∞, and HISS is a double range-separated hybrid. An even number of electrons was relaxed without spin, and then tested for a lower magnetic state in r²SCAN, but in the hybrids only at saddles with a narrow gap. \"HSE06, relaxed\" is no single point, but has each structure converged again in HSE06. At each charge DFT relaxed starting structures about the site, and for a full shell that stayed there a learned potential proposed more. The lowest form at the site was taken, which needn't be the lowest in the cell. Where hops were searched, it then settled, step by step, into any lower minimum that it reaches with its electrons kept, either over less than 0.2 eV or, if that minimum is no hop away, by a way no higher than its lowest hop. Values are for the settled form unless they say otherwise. A vacancy lies at that O site of the perfect film which is left over when all O are matched to those by the least movement, so it can move while trapped electrons stay on some of the same metals. An ionised one often settles at another site, and its main level then includes that move. Annealing, which wasn't done, would let an ionised one find lower sites and the glass close up further about it, and so raise its levels. A hop moves an O or H by over 1.5 Å to another site, or changes what an H is bonded to. It keeps any trapped electrons at every minimum and saddle on its way, and in r²SCAN has a barrier back of at least 0.15 eV. Its barrier is r²SCAN's highest saddle over the start, with no zero-point energy or correction for images. Where it has several, those within 0.1 eV of that one were tested too, and some lower ones, as where its prefactor is large. Its rate adds the waiting time over any of them that lengthens the wait by a quarter or more in some method. An untested one may still be the slowest. A rate is along that one way, and counts no time in any minimum but the start. A hop's end may fall further. A single hop may be undone, so these aren't the activation energies of diffusion. Climbing-image nudged elastic bands (NEBs) ran towards the likeliest neighbouring minima. A saddle was sought at each hump, and any that converged was relaxed down both sides, until saddles, or NEBs with no hump, joined the two ends, or a few rounds had run. The lowest hops found are given, with each sort of end in turn. Rates are from harmonic transition-state theory with quantum modes and no thermal expansion, times Skodje and Truhlar's tunnelling factor for a parabolic barrier. A prefactor is one saddle's rate divided by exp(−barrier/kT), so it includes the zero-point energy, which the barrier leaves out. Every method's rate has r²SCAN's prefactor, in which any other mode within 15 cm⁻¹ of zero counts as 15. The modes are the whole cell's, at the lower cutoff. Structures and charges are r²SCAN's. In, Ga and Zn count as bonded to O within 2.65, 2.35 and 2.5 Å, and to H within 2.45, 2.2 and 2.25. A bond to O is broken or made if it passes that by 0.15 Å on both sides. Coordinates are in Å from the O, the vacant site, the H or the middle of two H.", "film's_making": "The film is modelled by 8 cubic, periodic and stoichiometric cells of 180 atoms, with no surface and no hydrogen of their own. A learned potential cooled each from a melt, at 10 K/ps from 1,900 to 700 K, at no pressure. r²SCAN relaxed the cells to zero pressure, though a cube keeps a shear stress of about 1 GPa, and aged them: it put a vacancy (neutral, and +2) or a proton at each O, or a hydride beside each metal atom, relaxed, undid that and relaxed again, and kept any form that was over 0.04 eV lower with no O–O or metal–metal bond. A wider search can still find lower ones. A sputtered or ALD film isn't made so, and its structure may differ.", "known_errors": "At 34 sites r²SCAN's search was repeated with twice the effort and another seed. Of their 50 lowest barriers, 37 stayed within 0.05 eV. The rest moved by a median of 24%, and three several-fold, mostly as the defect began in another form. At the full cutoff and with opposite finite differences, 12 hops' r²SCAN prefactors moved by 0.08 of a decade (root mean square; 20%), but the harmonic approximation itself wasn't tested. Converged again in cells eight times as large, in r²SCAN at the lower cutoff, 61 barriers moved by 0.10 eV (root mean square; 12% of their mean), and most where the defect rearranges the film widely. Nine more had saddles whose filled level lay over r²SCAN's conduction edge or within 0.3 eV of it, and at least four of those ionised. Even with their electrons kept at the defect, the nine fell by 25% on average (17% in HSE06 at those structures), and two by over 75%. At the same structures, 31 r²SCAN barriers differed in VASP by 0.05 eV (root mean square; 6%). Against the RPA at the same structures, 36 barriers of defects with H were on average 12% lower in r²SCAN, and 7 to 8% in HSE06 and DD-PBE0, while HISS's scattered by 12%. For 24 of bare vacancies, the root mean square difference was 5% in HSE06 and DD-PBE0, 10% in r²SCAN and 14% in HISS. ", "lab_check": "We found no measured barrier or rate that is known to be this defect's, so these values are unchecked. Models of films' anneals and transistors' drift that were built on like calculations have missed their tests against measurements.", "cell": {"atoms": "Ga72 O108", "side_Å": 12.87, "film's_density_g/cm³": 5.26}, "site": "cell 5, site 112 (Ga3), an O that was chosen at random, apart from its cell's others", "charges": [{"charge": "+2", "start": {"vacant_O_site_in_the_perfect_film,_which_isn't_the_chosen_one": {"its_metals_(and_how_many_O_each_has)": "Ga at 1.91 Å (5 O), Ga at 1.97 Å (5 O), Ga at 2.01 Å (5 O), Ga at 2.25 Å (5 O)", "Bader_charge_e": -1.33, "electron's_potential_energy_over_the_mean_at_O_eV": -0.19}}, "search": "22 relaxations at neighbouring places, 29 NEBs and 31 saddles", "hops": [{"hop": "the vacancy moves", "saddles_on_the_way": 2, "at_the_highest": "a rearrangement on the way", "film's_change": {"furthest_move": "O by 1.75 Å", "move_over_0.5_Å": "6 O", "bonds_broken": "5 Ga–O", "bonds_made": "3 Ga–O"}, "saddle": {"its_unstable_mode_moves_most": "O", "moving_O's_metals": "Ga at 1.82 Å (4 O), Ga at 1.87 Å (5 O)", "atoms_within_3.5_Å_of_the_moving_O_xyz": "O 0.00 0.00 0.00; Ga 0.09 1.50 -1.03; Ga -0.86 -1.60 0.45; Ga 1.37 -1.62 -1.52; O -0.14 -1.23 2.38; O 0.60 -2.67 -0.11; Ga -1.34 1.76 1.66; O 1.91 1.81 -0.97; O 0.33 -0.52 -2.75; Ga 1.11 0.09 2.61; O -0.93 2.70 0.10; O -1.83 -1.96 -1.20; O -2.71 0.53 1.03; Ga 3.06 0.69 -0.12; Ga -1.52 -0.88 -2.63; O -2.48 0.60 -1.89; O 0.27 1.74 2.66; O 2.70 0.47 1.71; O 2.97 -1.05 -0.76; O -0.54 2.12 -2.66", "imaginary_wavenumber_cm⁻¹": 120}, "end": {"metals_about_the_emptied_site": "Ga3"}, "end_over_the_start_eV": {"r²SCAN": -0.07, "HSE06": -0.09, "DD-PBE0": -0.09, "HISS": -0.16, "HSE06, relaxed": -0.1}, "barrier_eV": {"r²SCAN": 0.41, "HSE06": 0.41, "DD-PBE0": 0.42, "HISS": 0.42, "HSE06, relaxed": 0.38}, "barrier's_range_across_methods": {"eV": 0.05, "percent_of_their_mean": 11}, "zero-point_change_eV": -0.04, "other_saddles_that_slow_it": [{"over_r²SCAN's_highest_eV": {"r²SCAN": -0.05, "HSE06": -0.04, "DD-PBE0": -0.02, "HISS": 0.02}, "imaginary_wavenumber_cm⁻¹": 99, "zero-point_change_eV": -0.03, "prefactor_THz": {"100 °C": 48.0, "250 °C": 45.0, "400 °C": 44.0}}], "rates": {"100 °C": {"prefactor_THz": 550.0, "log10_of_the_rate_per_second": {"r²SCAN": 8.7, "HSE06": 8.5, "DD-PBE0": 8.2, "HISS": 7.7, "HSE06, relaxed": 8.9}, "range_in_decades": 1.3}, "250 °C": {"prefactor_THz": 550.0, "log10_of_the_rate_per_second": {"r²SCAN": 10.1, "HSE06": 10.0, "DD-PBE0": 9.8, "HISS": 9.4, "HSE06, relaxed": 10.3}, "range_in_decades": 0.9}, "400 °C": {"prefactor_THz": 550.0, "log10_of_the_rate_per_second": {"r²SCAN": 10.9, "HSE06": 10.8, "DD-PBE0": 10.6, "HISS": 10.3, "HSE06, relaxed": 11.0}, "range_in_decades": 0.7}}, "notes": ["Its rates count the other saddle given too, while the barrier and the prefactor beside them are those of r²SCAN's highest alone. A height over it is from single points at both saddles, as the search left them, with spin tested only at a narrow gap. Relaxed HSE06 takes HSE06's."]}, {"hop": "the vacancy moves", "saddles_on_the_way": 1, "film's_change": {"furthest_move": "O by 1.60 Å", "move_over_0.5_Å": "2 O", "bonds_broken": "3 Ga–O", "bonds_made": "2 Ga–O"}, "saddle": {"its_unstable_mode_moves_most": "O", "moving_O's_metals": "Ga at 1.86 Å (4 O), Ga at 1.93 Å (5 O), Ga at 2.28 Å (5 O)", "atoms_within_3.5_Å_of_the_moving_O_xyz": "O 0.00 0.00 0.00; Ga -0.23 1.65 -0.84; Ga -1.10 -1.49 0.55; Ga 0.88 -1.78 -1.12; O -1.19 -1.80 -1.36; O 1.60 1.91 -0.86; O -0.56 -0.99 2.42; Ga 0.80 0.22 2.56; Ga 2.70 0.66 -0.11; O 0.31 -2.77 0.38; O 2.59 -1.11 -0.64; O 2.42 0.53 1.73; O -1.26 2.78 0.27; Ga -1.70 1.95 1.87; O -2.97 0.61 1.11; O -0.04 1.87 2.73; O -2.73 0.58 -1.80; Ga -1.86 -0.81 -2.77; O -0.84 2.38 -2.40", "imaginary_wavenumber_cm⁻¹": 101}, "end": {"metals_about_the_emptied_site": "Ga3"}, "end_over_the_start_eV": {"r²SCAN": 0.34, "HSE06": 0.22, "DD-PBE0": 0.13, "HISS": -0.02, "HSE06, relaxed": 0.21}, "barrier_eV": {"r²SCAN": 0.96, "HSE06": 0.95, "DD-PBE0": 0.93, "HISS": 0.92, "HSE06, relaxed": 0.95}, "barrier's_range_across_methods": {"eV": 0.03, "percent_of_their_mean": 3}, "zero-point_change_eV": 0.01, "rates": {"100 °C": {"prefactor_THz": 3.1, "log10_of_the_rate_per_second": {"r²SCAN": -0.4, "HSE06": -0.3, "DD-PBE0": -0.1, "HISS": 0.0, "HSE06, relaxed": -0.4}, "range_in_decades": 0.4}, "250 °C": {"prefactor_THz": 3.6, "log10_of_the_rate_per_second": {"r²SCAN": 3.3, "HSE06": 3.4, "DD-PBE0": 3.6, "HISS": 3.7, "HSE06, relaxed": 3.4}, "range_in_decades": 0.3}, "400 °C": {"prefactor_THz": 3.8, "log10_of_the_rate_per_second": {"r²SCAN": 5.4, "HSE06": 5.5, "DD-PBE0": 5.6, "HISS": 5.7, "HSE06, relaxed": 5.5}, "range_in_decades": 0.2}}}, {"hop": "the vacancy moves", "saddles_on_the_way": 2, "at_the_highest": "a rearrangement on the way", "film's_change": {"furthest_move": "O by 2.16 Å", "move_over_0.5_Å": "5 O and 1 Ga", "bonds_broken": "4 Ga–O", "bonds_made": "4 Ga–O"}, "saddle": {"its_unstable_mode_moves_most": "Ga", "moving_O's_metals": "Ga at 1.80 Å (4 O), Ga at 1.81 Å (4 O)", "atoms_within_3.5_Å_of_the_moving_O_xyz": "O 0.00 0.00 0.00; Ga 1.45 0.05 -1.06; Ga -1.38 -1.17 -0.06; Ga 1.48 -0.33 2.28; O -1.56 -1.68 1.74; O -0.58 -2.84 -0.40; O 2.54 -1.37 -0.56; O 2.30 1.67 -0.84; O 0.12 0.62 2.95; O 2.94 0.34 1.55; O 1.61 -0.16 -2.93; Ga -1.44 -0.40 3.06; O -0.88 1.45 -2.97; O -3.19 -1.21 -0.47", "imaginary_wavenumber_cm⁻¹": 141}, "end": {"metals_about_the_emptied_site": "Ga3"}, "end_over_the_start_eV": {"r²SCAN": 0.19, "HSE06": 0.19, "DD-PBE0": 0.18, "HISS": 0.15, "HSE06, relaxed": 0.18}, "barrier_eV": {"r²SCAN": 0.99, "HSE06": 1.0, "DD-PBE0": 1.0, "HISS": 0.99, "HSE06, relaxed": 1.01}, "barrier's_range_across_methods": {"eV": 0.02, "percent_of_their_mean": 2}, "zero-point_change_eV": 0.0, "rates": {"100 °C": {"prefactor_THz": 6.7, "log10_of_the_rate_per_second": {"r²SCAN": -0.5, "HSE06": -0.7, "DD-PBE0": -0.7, "HISS": -0.6, "HSE06, relaxed": -0.8}, "range_in_decades": 0.3}, "250 °C": {"prefactor_THz": 7.2, "log10_of_the_rate_per_second": {"r²SCAN": 3.3, "HSE06": 3.2, "DD-PBE0": 3.2, "HISS": 3.3, "HSE06, relaxed": 3.1}, "range_in_decades": 0.2}, "400 °C": {"prefactor_THz": 7.4, "log10_of_the_rate_per_second": {"r²SCAN": 5.5, "HSE06": 5.4, "DD-PBE0": 5.3, "HISS": 5.4, "HSE06, relaxed": 5.3}, "range_in_decades": 0.2}}}]}, {"charge": "0", "start": {"vacant_O_site_in_the_perfect_film": {"its_metals_(and_how_many_O_each_has)": "Ga at 1.82 Å (4 O), Ga at 1.87 Å (5 O), Ga at 2.16 Å (5 O)", "Bader_charge_e": -1.32, "electron's_potential_energy_over_the_mean_at_O_eV": -0.09}, "trapped_electrons": {"of_the_highest_filled_level": "Ga with 3 O has 29% (and gains 0.79 e), Ga with 4 O has 16% (and gains 0.44 e)", "closest_of_those_metals": "Ga–Ga at 2.78 Å, against 3.46 in the perfect film"}}, "search": "14 relaxations at neighbouring places, 15 NEBs and 13 saddles", "ionising": "It can give electrons to the conduction band. In r²SCAN the lowest such way found has its top 0.95 eV over the start. That is only an upper bound, and has no rate, since the band lies well over its true edge at this k-point. That way is lower than any hop that was found at this charge, so in r²SCAN it would probably ionise first.", "hops": [{"hop": "the vacancy moves", "saddles_on_the_way": 1, "film's_change": {"furthest_move": "O by 3.83 Å", "move_over_0.5_Å": "1 O", "bonds_broken": "3 Ga–O", "bonds_made": "3 Ga–O"}, "saddle": {"its_unstable_mode_moves_most": "O", "moving_O's_metals": "Ga at 1.84 Å (4 O), Ga at 2.01 Å (4 O), Ga at 2.09 Å (4 O)", "atoms_within_3.5_Å_of_the_moving_O_xyz": "O 0.00 0.00 0.00; Ga -0.31 -1.35 1.21; Ga 1.13 -0.78 -1.46; Ga -1.72 0.99 0.67; O -1.97 -0.53 1.69; O 0.27 0.41 -2.65; O -2.58 0.77 -1.00; Ga -1.25 1.37 -2.21; O 2.78 0.16 -1.02; O -0.53 2.80 -1.13; O 0.55 -1.26 2.86; O 2.81 0.37 1.83; Ga 0.93 3.26 -0.07; O -1.43 -2.84 1.24", "imaginary_wavenumber_cm⁻¹": 267}, "end": {"trapped_electrons": {"in_a_bond_whose_level_is_mixed_with_r²SCAN's_highest_valence_state,_or_lies_under_it": "Ga with 3 O (and gains 0.53 e), Ga with 3 O (and gains 0.71 e)", "closest_of_those_metals": "Ga–Ga at 2.66 Å, against 3.33 in the perfect film"}, "metals_about_the_emptied_site": "Ga2"}, "end_over_the_start_eV": {"r²SCAN": -0.24, "HSE06": -0.22, "DD-PBE0": -0.22, "HISS": -0.22, "HSE06, relaxed": -0.22}, "barrier_eV": {"r²SCAN": 2.2, "HSE06": 2.45, "DD-PBE0": 2.66, "HISS": 2.92, "HSE06, relaxed": 2.46}, "barrier's_range_across_methods": {"eV": 0.72, "percent_of_their_mean": 28}, "zero-point_change_eV": -0.07, "rates": {"100 °C": {"prefactor_THz": 1400.0, "log10_of_the_rate_per_second": {"HSE06": -18.0, "DD-PBE0": -20.8, "HISS": -24.3, "HSE06, relaxed": -18.1}, "range_in_decades": 6.3}, "250 °C": {"prefactor_THz": 1100.0, "log10_of_the_rate_per_second": {"HSE06": -8.6, "DD-PBE0": -10.6, "HISS": -13.1, "HSE06, relaxed": -8.7}, "range_in_decades": 4.5}, "400 °C": {"prefactor_THz": 970.0, "log10_of_the_rate_per_second": {"HSE06": -3.4, "DD-PBE0": -4.9, "HISS": -6.9, "HSE06, relaxed": -3.4}, "range_in_decades": 3.5}}, "notes": ["At the saddle, in r²SCAN, the highest filled level lies over the conduction edge or within 0.3 eV of it, so in a larger cell the band may take its electrons.", "At the saddle, in DD-PBE0 and HISS, two electrons are unpaired, though the structure was found without spin."]}]}], "note_on_the_runs": "A run of rough relaxations has up to four, with the time of all and the steps of the longest.", "run_times": ["rough r²SCAN relaxations of a search, in our DFT code, 12 runs (179 atoms): 151 to 720 s each on 8 vCPUs (AMD EPYC, Intel Xeon).", "rough r²SCAN bands, with their saddles and descents, in our DFT code, 44 runs (179 atoms): 291 to 2,162 s each on 8 vCPUs (AMD EPYC, Intel Xeon).", "r²SCAN saddle search and single point, in our DFT code, 5 runs (179 atoms): 268 to 521 s each on 8 vCPUs (AMD EPYC, Intel Xeon).", "single points in HSE06, DD-PBE0, HISS, with the search for lower states, in our DFT code, 8 runs (179 atoms): 37 to 206 s each on one H200.", "HSE06 saddle search and single point, in our DFT code, 4 runs (179 atoms): 25 to 44 s each on one H200.", "r²SCAN relaxation and single point, in our DFT code, 4 runs (179 atoms): 226 to 254 s each on 8 vCPUs (AMD EPYC).", "HSE06 relaxation and single point, in our DFT code, 4 runs (179 atoms): 23 to 31 s each on one H200.", "the whole cell's rough r²SCAN force constants, by finite differences, in our DFT code, 6 runs (179 atoms): 169 to 206 s each on one H200.", "the whole cell's rough r²SCAN force constants, by finite differences, in our DFT code (179 atoms): 173 s on one H100.", "single points in r²SCAN, HSE06, DD-PBE0, HISS, with the search for lower states, in our DFT code, 2 runs (179 atoms): 39 to 70 s each on one H100."]}